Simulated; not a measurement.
{"formula": "Gd4Ru6O19", "space_group": "I23", "property": "a calculation that gave no result", "of": {"calculation": "the phonons' Boltzmann equation", "settings": {"functional": "r2SCAN", "temperature": 300, "grain": 100}}, "method": {"name": "the phonons' Boltzmann equation, for the crystal as relaxed in r²SCAN", "program": "dft"}, "notes": ["The remaining notes are on the crystal's structure and ground state.", "Without a U, r²SCAN can turn an insulating oxide or halide with moments into a metal.", "r²SCAN can give a metal moments that are too large, or that the real one lacks, and can choose the wrong order."], "caution": "The crystal's structure or ground state is in some doubt; see the notes after the results.", "structure": {"cell": {"a": 8.782}, "sites": [["Gd", "8c", 0.1578, 0.1578, 0.1578], ["Ru", "12e", 0.3627, 0.5, 0], ["O", "2a", 0, 0, 0], ["O", "12d", 0.3202, 0, 0], ["O", "24f", -0.0398, 0.3367, 0.2823]], "relaxed_in": "r²SCAN", "starting_structure": "a guess, made by putting other elements into another crystal's structure, and relaxing or resizing it with learned potentials"}, "ground_state": {"method": "r²SCAN", "program": "dft", "energy_above_hull_meV_per_atom": 80, "magnetic_order": "ferromagnetic", "kind_of_order_is_decided_in_this_method": false}, "notes_on_the_results": {"notes": ["The conductivity isn't settled, since in 1 of the first 2 pairs of displaced supercells the electrons settled with other magnetic moments than the crystal's at rest. The supercells have other k-points and another smearing than the ground state, which can change a metal's moments too.", "The remaining notes are on the crystal's structure and ground state.", "The crystal's relaxation moved far from the starting structure.", "The magnetic order is undecided, since the lowest states are too close to rank with confidence.", "The ground state leaves out spin–orbit coupling, which is strong on Ru, and can change or remove the moments, and with them the order and any gap."]}, "run_times": {"this_calculation": ["Drawing of randomly displaced supercells: 3 s on 4 vCPUs (AMD EPYC).", "r²SCAN single point, 4 runs (spin-polarised): from 3.6 min (87 atoms, 32 k-points) to 9.1 min (145 atoms, 12 k-points) on 16 vCPUs (Intel Xeon), summing to 27 min.", "Together these used 7.2 vCPU-hours."]}}